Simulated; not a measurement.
{"material": "P6₃/mmc Cr₂AlC(0001) on R-3 BaSnF₆(11-20)", "family": "metals on semiconductors and insulators", "design": {"substrate": "BaSnF6", "film": "Cr2AlC", "fit": 1}, "method": "One abrupt interface between two stoichiometric slabs in vacuum, at 0 K, with the film strained to the substrate. Indices are on the axes of each space group's standard setting. Each crystal was relaxed beforehand in r²SCAN+rVV10 in VASP. The learned potential PET-MAD ranked its faces and endings, and with D3 chose the arrangement, and but for magnetic metals and some other magnets set the film's thinning and inner displacements and each slab's far face, which DFT holds as they are. r²SCAN+rVV10 in our DFT code (PAW, 480 eV, dipole correction) relaxed up to 6 Å on each side of the interface, and the same atoms of each slab alone, for up to three pairs of endings. The values are those of the pair with the highest work of separation less the cost of its two cuts, which is the potential's less what the bare slabs gain in DFT. Band edges are those of the unstrained bulk crystals in HSE06, plus any spin–orbit shift from r²SCAN in VASP, lined up by the atoms' potentials in each slab's middle, and followed to the interface along any field there.", "check_against_measurements": {"summary": "The barriers were compared with published measurements on 249 pairs, whatever face was measured and with a pair's two barriers related by its measured gap, and were 0.45 eV off for electrons and 0.53 for holes (root mean square), with the largest misses on wide gaps. Their differences between two substrates under one metal beat predicting none, though for electrons only narrowly without the gaps of over 5 eV, but those between two metals on one substrate didn't: they were 0.44 eV off against 0.38, though 70% of those measured at 0.2 eV or more had the right sign. The works were compared with those of 62 pairs, mostly from liquid drops on ceramics or glass and then raised by 28% (the median by which the solid metals' calculated surface energies exceed their liquids' measured surface tensions), and were 0.76 J/m² too high on average, most of all on nitrides, SiC and diamond, and their differences were worse than predicting none (1.04 against 0.54 J/m²). The dipole is unchecked. Where two metals' barriers were calculated to differ by 0.65 eV or more, the measured difference was typically a third of that, so a ranking of metals is the calculation's, and may not hold in real contacts. The 25 electron barriers that were calculated at 0.6 eV or less, with 1.5 eV or more for holes, were 0.5 eV too low on average. About a fifth of the library was added after this comparison: most of its magnets, ordered alloys and semimetals, every crystal of over 24 atoms, and those with Pr, Nd or a noble gas. Eleven electron barriers with those metals, seven of them Cr's, were then 0.77 eV off, or 0.43 without Cr on BN, which was 2.2 eV too low. Three more were stopped unfinished.", "properties": {"electron barrier": {"bar": "missed, with an error in a change of substrate of 0.63 eV, against a bar of 0.40 and 1.31 for predicting no change", "least_change_taken_as_resolved": "0.65 eV"}, "hole barrier": {"bar": "missed, with an error in a change of substrate of 0.80 eV, against a bar of 0.40 and 1.71 for predicting no change", "least_change_taken_as_resolved": "0.8 eV"}}, "failed": {"a barrier's change between two metals on one substrate": "an error of 0.44 eV, against a bar of 0.40 and 0.38 for predicting no change", "work of separation": "an error in a change of 1.04 J/m², against a bar of 0.45 and 0.54 for predicting no change"}}, "known_limit": "Against measurements of liquid metals on crystals with a gap, this method's works of separation did worse than predicting no change. They are those of ideal, clean faces, and can be many times the measured ones, above all on diamond, SiC and nitrides.", "warnings": ["Cr₂AlC is taken to have no magnetic order, and so has no spin here, whether or not r²SCAN would give it a moment.", "Nothing tests how far the two crystals would react in time, or whether this interface could be grown. Other faces, endings or oxygen contents can give very different values."], "caution": "Some of these results are doubtful; see the notes after them.", "substrate": {"formula": "BaSnF6", "space_group": "R-3", "lattice_lengths_A": [7.32, 7.32, 7.318], "face": "(11-20)", "cells_in_the_ending": 1, "outer_planes_before_relaxing": "F, F at 0.4 Å, F at 1.1 Å, BaSn at 1.5 Å", "on_the_relaxed_bare_face": "each element's outermost atom lies at a depth of 0.0 Å for F, 1.4 Å for Sn and 1.6 Å for Ba", "hse06_gap_eV": 7.75, "r2scan_rvv10_gap_without_spin_orbit_coupling_eV": 6.27, "spin_orbit_coupling_included": true, "bare_ionisation_energy_eV": 11.16, "bare_electron_affinity_eV": 3.41}, "film": {"formula": "Cr2AlC", "space_group": "P6_3/mmc", "lattice_lengths_A": [2.824, 2.824, 12.603], "face": "(0001)", "cells_in_the_ending": 1, "outer_planes_before_relaxing": "Al, Cr at 2.1 Å", "on_the_relaxed_bare_face": "each element's outermost atom lies at a depth of 0.0 Å for Al, 2.1 Å for Cr and 3.1 Å for C", "note": "The lattice lengths are the unstrained crystal's, and the bare levels the strained film's.", "bare_work_function_eV": 4.49}, "fit": "9 cells of Cr₂AlC(0001) on 2 of BaSnF₆(11-20), with [1-100] along [1-10-1], in 61.9 Å² and 152 atoms; the film is strained by −0.2% and −0.3% in the plane and +0.0% along its normal", "values": {"electron_barrier_eV": 1.54, "hole_barrier_eV": 6.21, "work_of_separation_J_per_m2": 1.45, "shortest_distance_across_A": 1.71, "interface_dipole_eV": -0.46}, "standard_errors": {"work_of_separation_J_per_m2": 0.02, "electron_barrier_eV": 0.46, "hole_barrier_eV": 0.46, "interface_dipole_eV": 0.58, "shortest_distance_across_A": 0.08}, "definitions": {"electron_barrier_eV": "The substrate's conduction edge less the Fermi level.", "hole_barrier_eV": "The Fermi level less the substrate's valence edge.", "work_of_separation_J_per_m2": "The energy to part the interface into two relaxed slabs, with the film still strained.", "shortest_distance_across_A": "The shortest distance between an atom of the substrate and one of the film.", "interface_dipole_eV": "How far joining raises the film's levels against the substrate's, from where a common vacuum level puts them.", "standard_errors": "Rough allowances for tied endings, a field in a slab, charge in r²SCAN's bands or a semimetal's gap on the k-mesh. They aren't statistical, and leave out the method's own error."}, "search": ["the learned potential PET-MAD, with D3's dispersion, relaxed 32 placings of 2 pairs of endings, and has a work of separation of 1.42 J/m² for this one", "BaSnF₆ ends, before relaxing and in one cell of its face, in F, F at 0.4 Å, F at 1.1 Å, BaSn at 1.5 Å", "Cr₂AlC ends, before relaxing and in one cell of its face, in Al, Cr at 2.1 Å"], "other_endings": ["in the same DFT with Cr₂AlC ending in Cr, C at 1.1 Å, Cr at 2.1 Å, which ranks 0.02 J/m² behind: electron barrier 0.61 eV, hole barrier 7.14 eV, dipole +0.71 eV and work of separation 1.50 J/m², with a bare work function of 4.73 eV for Cr₂AlC and Cr–F nearest across (its joined cell's furthest atom, of F, moved 3.39 Å; less sure, for a rearranged joined cell and the start of a reaction or of mixing)", "another pair of endings ties with the first, in this ranking or in the potential's alone, so its values could have come first"], "bonding": "shortest distance across 1.71 Å (Al–F, the film's atom first); contacts within 1.17 times their covalent radii and 0.7 Å of both atoms' shortest: Al–F 8.1 per nm² at 1.71–1.98 Å, Al–Sn 1.6 per nm² at 2.88 Å", "structure": {"cell_A": [[4.88, 0.0, 0.0], [2.437, 12.676, 0.0], [0.0, 0.0, 44.8]], "symbols": "F F F Ba Sn F F F F F F Ba Sn F F F F F F Ba Sn F F F F F F Ba Sn F F F F F F Ba Sn F F F F F F Ba Sn F F F F F F Ba Sn F F F F F F Ba Sn F F F F F F Ba Sn F F F F F F Ba Sn F F F Cr C Cr Al Cr C Cr Al Cr C Cr Al Cr C Cr Al Cr C Cr Al Cr C Cr Al Cr C Cr Al Cr C Cr Al Cr C Cr Al Cr C Cr Al Cr C Cr Al Cr C Cr Al Cr C Cr Al Cr C Cr Al Cr C Cr Al Cr C Cr Al Cr C Cr Al Cr C Cr Al", "substrate_atoms": 80, "positions_from_the_learned_potential_A": [[0.85, 2.13, 7.28], [3.31, 3.86, 7.59], [1.04, 4.99, 8.27], [3.68, 6.33, 8.86], [1.8, 3.18, 8.63], [2.62, 1.41, 9.07], [5.19, 2.67, 9.84], [2.73, 4.04, 10.19], [5.16, 5.48, 10.95], [4.01, 0.5, 11.37], [1.76, 1.79, 12.02], [4.26, 3.17, 12.39], [1.22, 6.33, 12.47], [1.9, 4.52, 12.87], [4.52, 5.83, 13.54], [3.39, 0.87, 13.96], [0.88, 2.3, 14.61], [3.4, 3.68, 15.03], [1.15, 4.98, 15.7], [3.66, 6.34, 16.11], [1.83, 3.17, 16.11], [2.51, 1.36, 16.53], [5.13, 2.66, 17.2], [2.78, 4.04, 17.62], [5.15, 5.47, 18.27], [4.01, 0.51, 18.69], [1.76, 1.81, 19.36], [4.26, 3.17, 19.66], [1.22, 6.34, 19.72], [1.91, 4.56, 20.27], [4.53, 5.84, 20.81], [3.33, 0.87, 21.31], [0.88, 2.18, 22.36], [3.48, 3.73, 22.46], [1.11, 4.94, 23.12], [2.43, 12.46, 23.35], [1.95, 3.25, 23.58], [2.87, 1.69, 24.3], [5.43, 3.12, 25.08], [2.91, 4.45, 25.07], [4.51, 8.47, 7.28], [2.09, 10.2, 7.59], [4.7, 11.33, 8.27], [2.45, 12.66, 8.86], [5.46, 9.52, 8.63], [6.28, 7.75, 9.07], [3.97, 9.0, 9.84], [6.39, 10.38, 10.19], [3.94, 11.82, 10.95], [2.79, 6.84, 11.37], [5.42, 8.13, 12.02], [3.04, 9.51, 12.39], [4.88, 12.67, 12.47], [5.56, 10.86, 12.87], [3.3, 12.16, 13.54], [2.17, 7.21, 13.96], [4.54, 8.63, 14.61], [2.18, 10.02, 15.03], [4.81, 11.32, 15.7], [7.32, 12.68, 16.11], [5.49, 9.51, 16.11], [6.17, 7.69, 16.53], [3.91, 8.99, 17.2], [6.44, 10.38, 17.62], [3.93, 11.8, 18.27], [2.79, 6.85, 18.69], [5.42, 8.15, 19.36], [3.03, 9.52, 19.71], [4.89, 12.67, 19.75], [5.59, 10.89, 20.25], [3.34, 12.13, 20.89], [2.13, 7.29, 21.21], [4.18, 9.0, 22.63], [6.7, 10.0, 22.75], [4.89, 11.52, 23.86], [3.58, 6.47, 23.15], [5.41, 9.43, 24.18], [5.95, 7.44, 23.76], [3.16, 7.78, 25.32], [2.82, 10.45, 25.26], [4.56, 7.54, 37.52], [6.19, 7.54, 36.5], [5.38, 6.13, 35.4], [4.56, 7.54, 33.3], [5.38, 6.14, 31.17], [6.2, 7.54, 30.07], [4.57, 7.54, 29.01], [5.4, 6.11, 27.02], [2.12, 6.13, 37.52], [3.75, 6.13, 36.5], [2.94, 4.72, 35.4], [2.12, 6.13, 33.3], [2.94, 4.73, 31.17], [3.76, 6.13, 30.09], [2.13, 6.11, 29.02], [2.95, 4.7, 26.95], [2.12, 3.31, 37.52], [3.75, 3.31, 36.5], [2.94, 1.9, 35.4], [2.12, 3.31, 33.3], [2.94, 1.93, 31.22], [3.74, 3.32, 30.12], [2.12, 3.3, 29.0], [2.94, 1.82, 27.07], [4.56, 4.72, 37.52], [1.31, 4.72, 36.5], [5.38, 3.31, 35.4], [4.56, 4.72, 33.3], [5.38, 3.33, 31.19], [1.31, 4.72, 30.1], [4.56, 4.71, 29.02], [5.38, 3.26, 26.96], [2.13, 0.5, 37.52], [3.75, 0.49, 36.5], [5.37, 11.76, 35.4], [2.12, 0.5, 33.3], [5.38, 11.74, 31.21], [3.75, 0.5, 30.18], [2.12, 0.5, 29.14], [5.36, 11.88, 27.05], [4.57, 1.9, 37.52], [1.31, 1.9, 36.5], [0.5, 0.49, 35.4], [4.56, 1.91, 33.3], [0.5, 0.5, 31.23], [1.31, 1.92, 30.16], [4.57, 1.89, 29.09], [0.47, 0.51, 27.04], [4.56, 10.36, 37.52], [6.19, 10.35, 36.5], [5.37, 8.94, 35.4], [4.56, 10.36, 33.3], [5.38, 8.94, 31.16], [6.18, 10.35, 30.1], [4.56, 10.38, 29.01], [5.39, 8.97, 26.99], [7.0, 11.76, 37.52], [3.75, 11.76, 36.5], [2.93, 10.35, 35.4], [7.0, 11.77, 33.3], [2.93, 10.33, 31.18], [3.75, 11.76, 30.16], [7.0, 11.79, 29.09], [2.93, 10.46, 27.0], [2.12, 8.95, 37.52], [3.75, 8.95, 36.5], [2.93, 7.54, 35.4], [2.12, 8.95, 33.3], [2.94, 7.55, 31.16], [3.75, 8.95, 30.07], [2.13, 8.97, 28.97], [2.94, 7.52, 27.02]], "relaxed_positions_A": [[0.85, 2.13, 7.28], [3.31, 3.86, 7.59], [1.04, 4.99, 8.27], [3.68, 6.33, 8.86], [1.8, 3.18, 8.63], [2.62, 1.41, 9.07], [5.19, 2.67, 9.84], [2.73, 4.04, 10.19], [5.16, 5.48, 10.95], [4.01, 0.5, 11.37], [1.76, 1.79, 12.02], [4.26, 3.17, 12.39], [1.22, 6.33, 12.47], [1.9, 4.52, 12.87], [4.52, 5.83, 13.54], [3.39, 0.87, 13.96], [0.88, 2.3, 14.61], [3.4, 3.68, 15.03], [1.15, 4.98, 15.7], [3.66, 6.34, 16.11], [1.83, 3.17, 16.11], [2.51, 1.36, 16.53], [5.13, 2.66, 17.2], [2.78, 4.04, 17.62], [5.15, 5.47, 18.27], [4.01, 0.51, 18.69], [1.76, 1.81, 19.36], [4.28, 3.15, 19.93], [1.22, 6.34, 19.72], [1.93, 4.57, 20.24], [4.48, 5.83, 20.73], [3.37, 0.85, 21.25], [0.76, 2.25, 22.15], [3.29, 3.61, 22.78], [1.03, 4.94, 22.91], [2.39, 12.56, 23.29], [1.6, 3.15, 23.81], [2.51, 1.23, 23.9], [3.92, 2.87, 25.7], [3.02, 5.16, 25.34], [4.51, 8.47, 7.28], [2.09, 10.2, 7.59], [4.7, 11.33, 8.27], [2.45, 12.66, 8.86], [5.46, 9.52, 8.63], [6.28, 7.75, 9.07], [3.97, 9.0, 9.84], [6.39, 10.38, 10.19], [3.94, 11.82, 10.95], [2.79, 6.84, 11.37], [5.42, 8.13, 12.02], [3.04, 9.51, 12.39], [4.88, 12.67, 12.47], [5.56, 10.86, 12.87], [3.3, 12.16, 13.54], [2.17, 7.21, 13.96], [4.54, 8.63, 14.61], [2.18, 10.02, 15.03], [4.81, 11.32, 15.7], [7.32, 12.68, 16.11], [5.49, 9.51, 16.11], [6.17, 7.69, 16.53], [3.91, 8.99, 17.2], [6.44, 10.38, 17.62], [3.93, 11.8, 18.27], [2.79, 6.85, 18.69], [5.42, 8.15, 19.36], [3.06, 9.5, 19.89], [4.88, 12.67, 19.74], [5.59, 10.89, 20.23], [3.34, 12.11, 20.85], [2.1, 7.3, 21.21], [4.33, 8.83, 22.47], [6.88, 9.91, 22.78], [4.85, 11.3, 23.56], [3.54, 6.3, 23.11], [5.44, 9.37, 24.07], [5.95, 7.38, 23.82], [3.23, 7.86, 25.31], [2.86, 10.57, 25.29], [4.63, 7.68, 37.43], [6.26, 7.68, 36.41], [5.44, 6.27, 35.32], [4.63, 7.68, 33.21], [5.44, 6.28, 31.12], [6.26, 7.69, 30.04], [4.63, 7.68, 28.96], [5.47, 6.24, 27.03], [2.19, 6.27, 37.43], [3.82, 6.27, 36.41], [3.0, 4.86, 35.32], [2.19, 6.27, 33.21], [3.0, 4.87, 31.12], [3.82, 6.27, 30.05], [2.2, 6.27, 28.99], [2.94, 4.88, 27.03], [2.19, 3.45, 37.43], [3.82, 3.45, 36.41], [3.0, 2.04, 35.32], [2.19, 3.45, 33.21], [3.01, 2.06, 31.15], [3.81, 3.45, 30.06], [2.19, 3.45, 28.96], [3.01, 2.0, 27.01], [4.63, 4.86, 37.43], [1.38, 4.86, 36.41], [5.44, 3.45, 35.32], [4.63, 4.86, 33.21], [5.45, 3.47, 31.13], [1.37, 4.86, 30.05], [4.62, 4.85, 28.97], [5.41, 3.41, 26.89], [2.19, 0.63, 37.43], [3.82, 0.63, 36.41], [5.44, 11.9, 35.32], [2.19, 0.64, 33.21], [5.44, 11.89, 31.16], [3.82, 0.64, 30.12], [2.19, 0.64, 29.07], [5.48, 12.05, 27.02], [4.63, 2.04, 37.43], [1.38, 2.04, 36.41], [0.56, 0.63, 35.32], [4.63, 2.04, 33.21], [0.57, 0.64, 31.17], [1.38, 2.06, 30.09], [4.63, 2.03, 29.02], [0.57, 0.63, 27.06], [4.63, 10.49, 37.43], [6.26, 10.49, 36.41], [5.44, 9.08, 35.32], [4.63, 10.5, 33.21], [5.45, 9.08, 31.11], [6.26, 10.49, 30.06], [4.64, 10.52, 28.95], [5.45, 9.11, 26.95], [7.07, 11.9, 37.43], [3.82, 11.9, 36.41], [3.0, 10.49, 35.32], [7.07, 11.9, 33.21], [3.01, 10.48, 31.13], [3.82, 11.9, 30.1], [7.07, 11.92, 29.05], [3.0, 10.59, 27.01], [2.19, 9.09, 37.43], [3.82, 9.08, 36.41], [3.0, 7.67, 35.32], [2.19, 9.09, 33.21], [3.01, 7.69, 31.12], [3.82, 9.09, 30.03], [2.19, 9.1, 28.94], [2.97, 7.69, 27.0]], "largest_force_eV_per_A": 0.11}, "notes_on_the_results": {"warnings": ["The joined cell has rearranged, moving an atom of F in BaSnF₆ by 1.7 Å, and another search could end elsewhere.", "The crystals have begun to react or mix, and the values include that. These atoms have lost at least half of their shortest bonds to their own crystal, and are bonded to the other: 4 F of BaSnF₆ (from Sn to Al)."]}, "run_times": ["structure search with the learned potential PET-MAD and D3 (152 atoms): 267 s on 16 vCPUs (Intel Xeon).", "r²SCAN+rVV10 potentials and edges of a bulk crystal in our DFT code (8 atoms): 6 s on 16 vCPUs (AMD EPYC).", "HSE06 band edges of a bulk crystal in our DFT code (8 atoms): 8 s on 16 vCPUs (AMD EPYC).", "r²SCAN+rVV10 relaxation of a slab in our DFT code, 6 runs (72 to 152 atoms): 60 to 2,277 s each on 16 vCPUs (Intel Xeon).", "r²SCAN+rVV10 single point of a slab in our DFT code, 2 runs (152 atoms): 269 to 362 s each on 60 vCPUs (Intel Xeon).", "r²SCAN+rVV10 single point of a slab in our DFT code, 3 runs (72 to 80 atoms): 140 to 256 s each on 16 vCPUs (Intel Xeon)."]}